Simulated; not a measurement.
{"reaction": "SnCl4 + H2O2 → Sn(OOH)Cl3 + HCl", "what": "Protolysis in the gas: the OOH of H2O2 takes the place of Cl on Sn, and that leaves with its H.", "about": "One reaction of two uncharged molecules in the gas. The first is a precursor for atomic layer or chemical vapour deposition, a fragment of one or the product of its earlier exchanges, and the other a co-reactant, etchant, by-product or radical that it may meet. Such reactions run where doses overlap, and are only analogues of those on a surface. The reaction was listed by rule, so the same pair may react faster in another way, and its molecules may never have been made. Each is taken as a monomer, though some, such as BH3 and many of Al's, dimerise. Formulas show which atoms are joined, and no multiple bonds.", "method": {"program": "PySCF 2.15.1, in Gaussian basis sets with density fitting. Elements beyond Kr have scalar-relativistic core potentials, and lighter ones no relativity.", "search": "The learned potential OrbMol-v2 searched each molecule's shapes, conformers and spins. It sought the path from random guesses with the bonds half made, and by drawing the free molecules together, and followed each saddle down on both sides. Isomers of one complex are taken to interconvert freely.", "structures": "The lowest few forms of each molecule and the lowest path's saddles were relaxed in ωB97X-D3(BJ), in def2-TZVP with def2-SVP on C and H. So were that path's intermediates, and the reactants' complex and the deepest one where the potential binds them by over 34 kJ/mol, in one whole spin. That functional also gave the harmonic vibrations (by finite differences), the dipoles, the Mayer bond orders and the Hirshfeld charges, whose free atoms are spherical, spin-restricted Hartree–Fock ones.", "energies": "Single points on those structures in def2-TZVPD, with no counterpoise correction. ωB97M-V is the main method, and each molecule has the spin that is lowest in it. Open shells are unrestricted, and so is a singlet saddle, pair's complex or molecule with a partly filled d shell, where ωB97X-D3(BJ) finds that lower. Those states were tested for stability only in that functional, from which the others start. The d⁰ molecules of Cr, Ru and Os were tested too, unless a doubt says otherwise, but are taken as open shells only where all four functionals prefer that by 8 kJ/mol or more, since exact exchange favours it. Other singlet molecules are restricted and untested. r²SCAN has no exact exchange, and usually puts barriers too low. Spin–orbit coupling is left out, but for the levels of free O, OH and halogen atoms, which are from separate first-order PBE0 runs in our DFT code.", "CCSD(T)": "On restricted Hartree–Fock orbitals with a frozen core, in def2-TZVPP, plus MP2's change on going to def2-QZVPP. It isn't extrapolated to a complete basis. Transition metals' outer s and p shells, and the d shells of Ga to Br and In to I, are correlated in these valence bases with no counterpoise correction, which overbinds their saddles and complexes (by up to 26 kJ/mol, or 39%, in a few tests in MP2).", "thermal_terms": "Ideal gases at 1 bar, of rigid rotors with unscaled harmonic vibrations, each in one conformer. The entropy of modes under about 100 cm⁻¹ is damped by Grimme's formula. All the methods share these terms.", "rates": "Transition-state theory from the free reactants over each saddle, with Eckart's tunnelling. That is in series with their meeting, as hard spheres 5 Å across, and with the products' parting, by detailed balance with such a meeting (or for a single product, with its falling apart at kT/h). They're forward rates, in the limit of high pressure, with any complex in a steady state. An error of 10 kJ/mol changes one eightfold at 300 °C. The shared entropies' error can be tenfold too, and isn't in the spread."}, "known_errors": ["Against measurements on small molecules, ωB97M-V missed three of our five marks. Its reaction enthalpies are off by 7 kJ/mol on average (8%) in 27 cases with no transition metal, which passed, and by 20 (24%) in 14 with one, which missed. Its 16 rates of abstraction are off threefold on average, which passed. Its 12 other rates are off twentyfold, and their changes between like cases by 106%, which missed. The worst are its only two of transition metals: Ti(NMe2)4 with NH3 is ten million times too slow, for no known reason, and Fe(CO)4 with H2, which changes spin, 20,000 times too fast. Its 20 activation energies are off by 7 kJ/mol (42%), which missed. In that order CCSD(T), which lacks that Ti case, is off by 6%, 16%, elevenfold, eightfold and 21%. Four more cases have no calculated rate. Nearly all the rates are of silanes and germanes, and none is of Mo, W, Ru, Rh or Ir, nor of an exchange between centres, a silylation, an addition to an oxo or a transfer of O.", "In 47 random cases with a rate, most of them small, a separate search from other random starts gave one over ten times higher in 1 (2%), by 300,000 times, and over ten times lower in 2.", "DFT refines only the potential's lowest saddle for a stage, unless that fails. "], "molecules": {"SnCl4": {"spin": "singlet", "reacting_bonds": ["Sn–Cl 2.28 Å, order 1.04"], "charges_e": ["Sn +0.56"], "dipole_D": 0.02, "symmetry_number": 12}, "H2O2": {"spin": "singlet", "reacting_bonds": ["H–O 0.97 Å, order 0.98"], "dipole_D": 1.85, "symmetry_number": 2}, "Sn(OOH)Cl3": {"spin": "singlet", "reacting_bonds": ["Sn–O 1.96 Å, order 0.87; summed over that group's 2 donor atoms, 0.97"], "charges_e": ["Sn +0.61"], "dipole_D": 1.4, "symmetry_number": 1}, "HCl": {"spin": "singlet", "reacting_bonds": ["H–Cl 1.28 Å, order 0.99"], "dipole_D": 1.26, "symmetry_number": 1}}, "reaction_enthalpy_at_298_K_kJ_mol": {"ωB97M-V": 56.2, "PW6B95-D3(BJ)": 59.6, "PBE0-D3(BJ)": 61.7, "r²SCAN-D4": 50.2, "CCSD(T)": 51.6, "range": "11.5 kJ/mol, 21% of their mean size", "signs": "agree"}, "of_which_zero_point_kJ_mol": -10.6, "reaction_entropy_at_298_K_J_mol_K": 6.6, "ωB97M-V_reaction_free_energy_at_1_bar_kJ_mol": {"100 °C": 53.9, "200 °C": 53.4, "300 °C": 52.8, "400 °C": 52.0}, "paths": [{"whole_spin": "singlet", "tries": 216, "path": "The lowest found. A lower one may exist.", "stages": [{"saddle_between": "the reactants' complex and the products' complex, by descents in DFT", "imaginary_mode_cm-1": "553i", "enthalpy_over_the_free_reactants_at_298_K_kJ_mol": {"ωB97M-V": 63.9, "PW6B95-D3(BJ)": 66.3, "PBE0-D3(BJ)": 57.8, "r²SCAN-D4": 41.7, "CCSD(T)": 66.1, "range": "24.6 kJ/mol, 42% of their mean size", "signs": "agree"}, "of_which_zero_point_kJ_mol": -9.4, "entropy_at_298_K_J_mol_K": -146.8, "parting": ["Sn–Cl 2.76 Å, order 0.46", "H–O 1.33 Å, order 0.30"], "forming": ["Sn–O 2.06 Å, order 0.63; summed over that group's 2 donor atoms, 0.70", "H–Cl 1.46 Å, order 0.63"], "charge_on_the_first_reactants_atoms_e": -0.03, "structure_Å": "Sn 0.00 0.00 0.00; Cl -1.89 -0.38 -1.21; Cl -0.39 -1.16 1.95; Cl 1.25 0.67 -2.37; Cl 0.41 2.12 0.71; O 1.64 -1.15 -0.49; H 1.86 -0.36 -1.53; O 2.60 -1.03 0.56; H 2.46 -1.86 1.04"}]}], "rates": {"°C": [100, 200, 300, 400], "log10_rate_constant_cm3_per_molecule_and_s": {"ωB97M-V": [-23.0, -21.0, -19.6, -18.7], "PW6B95-D3(BJ)": [-23.3, -21.3, -19.9, -18.9], "PBE0-D3(BJ)": [-22.3, -20.4, -19.2, -18.3], "r²SCAN-D4": [-20.0, -18.6, -17.7, -17.0], "CCSD(T)": [-23.3, -21.2, -19.8, -18.8], "range": [3.3, 2.7, 2.2, 1.9]}, "ωB97M-V_log10_chance_per_collision": [-13.6, -11.6, -10.3, -9.4], "ωB97M-V_limited_at_300_°C_by": "a saddle", "ωB97M-V_tunnelling_factor_at_the_highest_saddle": [1.2, 1.1, 1.1, 1.1]}, "run_times": ["search over shapes, conformers and spins, with the learned potential OrbMol-v2, 4 runs (2 to 7 atoms): 10 to 32 s each on 4 vCPUs (AMD EPYC, Intel Xeon).", "ωB97X-D3(BJ) relaxations and vibrations, and single points in four functionals, in PySCF, 2 runs (5 to 7 atoms): 148 to 371 s each on 8 vCPUs (Intel Xeon).", "ωB97X-D3(BJ) relaxations and vibrations, and single points in four functionals, in PySCF, 2 runs (2 to 4 atoms): 8 to 23 s each on 4 vCPUs (AMD EPYC).", "search for a reaction's path, with the learned potential OrbMol-v2, 2 runs (9 atoms): 150 to 353 s each on 16 vCPUs (AMD EPYC, Intel Xeon).", "ωB97X-D3(BJ) saddle search and vibrations, and single points in four functionals, in PySCF (9 atoms): 2,267 s on 8 vCPUs (Intel Xeon).", "CCSD(T) in a triple-zeta basis, and MP2 in that and a quadruple-zeta one, in PySCF, 2 runs (7 to 9 atoms): 708 to 876 s each on 16 vCPUs (AMD EPYC, Intel Xeon).", "CCSD(T) in a triple-zeta basis, and MP2 in that and a quadruple-zeta one, in PySCF (5 atoms): 290 s on 8 vCPUs (AMD EPYC).", "CCSD(T) in a triple-zeta basis, and MP2 in that and a quadruple-zeta one, in PySCF, 2 runs (2 to 4 atoms): 4 to 10 s each on 4 vCPUs (AMD EPYC)."]}